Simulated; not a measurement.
{"formula": "YIr3B4", "space_group": "P6_3/m", "property": "plasma frequency and Fermi velocity", "method": {"name": "r²SCAN", "program": "The DFT code and BoltzTraP2 26.3.1", "known_error": "In our tests on 28 metals, its plasma frequencies missed the measured ones by 13% in the median and were mostly too high, most of all in the magnets Fe and FeSn, at 1.7 and 2.6 times the measured."}, "notes": ["BoltzTraP2 interpolated the bands from 931 irreducible k-points. The sums over the Fermi surface are at 300 K, without spin–orbit coupling. The plasma frequency is Drude's, unscreened. All electrons are taken to have one mean free path λ, which isn't calculated. Correlations that make electrons heavier are left out."], "structure": {"cell": {"a": 7.7, "c": 3.527}, "sites": [["Y", "2c", "1/3", "2/3", 0.25], ["Ir", "6h", 0.3256, 0.0712, 0.25], ["B", "2b", 0, 0, 0], ["B", "6h", 0.4455, 0.3952, 0.25]], "relaxed_in": "r²SCAN", "starting_structure": "a guess, made by putting other elements into another crystal's structure, and relaxing or resizing it with learned potentials"}, "values": {"plasma_frequency_eV": 1.94, "rms_fermi_velocity_1e5_m_per_s": 3.93, "resistivity_times_mean_free_path_1e-16_ohm_m2": 54.7, "lowest_plasma_frequency_eV": 1.79, "highest_plasma_frequency_eV": 2.22, "resistivity_times_mean_free_path_along_best_axis_1e-16_ohm_m2": 46.0, "resistivity_times_mean_free_path_along_worst_axis_1e-16_ohm_m2": 60.5}, "ground_state": {"method": "r²SCAN", "program": "dft", "energy_above_hull_meV_per_atom": 90, "magnetic_order": "none"}, "notes_on_the_results": {"notes": ["The plasma frequency is 1.79 eV in the ab plane and 2.22 along c, with a root mean square of 1.94. On their own k-mesh, these sums have 0.11 states per eV and atom at the Fermi level.", "The resistivity times λ is 60.5 × 10⁻¹⁶ Ω m² in the ab plane and 46.0 along c, with a harmonic mean of 54.7."]}, "run_times": {"this_property": ["r²SCAN single point with band energies, 7 runs (16 atoms, 275 k-points): from 10 s (bands at 140 k-points) to 20 s (bands at 931 k-points) on 16 vCPUs, summing to 98 s.", "BoltzTraP2, band interpolation and Boltzmann transport, 4 runs (16 atoms, 4 bands): from 3 s (56 irreducible k-points) to 8 s (931 irreducible k-points) on 4 vCPUs (AMD EPYC), summing to 17 s.", "Together these used 27 vCPU-minutes."]}}